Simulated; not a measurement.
{"title": "Diffusion of F through fcc Co, as an interstitial", "series": ["F in elemental metals, between the sites", "Light impurities in fcc Co, between the sites"], "method": "Plane-wave PAW DFT in VASP 6.6.1, in a neutral periodic cell of the ideal crystal, of fixed size, with no spin–orbit coupling. The crystal is treated as wholly ferromagnetic, even above its Curie point, and RPBE leads since r²SCAN overstates such metals' magnetism. No other magnetic order was tried. The learned potentials PET-MAD-S 1.6 and PET-OMAD-S 1.0 proposed structures and shaped the optimiser's steps, and give none of the values. RPBE relaxed them with quicker settings: a coarse 2×2×2 k-mesh, a smearing of 0.2 eV, a cutoff of 400 eV, and softer PAW datasets, some with fewer semicore shells. Those also gave the guest's force constants, by central differences with the host held still. Its final energies are single points at 500 eV, with the recommended or harder datasets, on a 6×6×6 mesh in the coarse mesh's density (Harris's energy), extrapolated from a smearing of 0.1 eV to none. For those each structure was given any symmetry that it had within 0.1 Å, and stretched to those datasets' lattice, which was relaxed at 800 eV. r²SCAN and PBEsol gave single points at those structures on the coarse mesh, stretched to each one's own lattice, and take RPBE's correction for the mesh and its force constants. Each relaxed its own gases and elements.", "search": "Between them the potentials found 8 forms and tried 47 paths. RPBE's runs on those that could matter numbered 6 for single points, 2 for relaxations and 3 for searches for saddles. Each new saddle that converged was followed down to its ends. Twenty random cases were searched again, harder and from another seed but with the same potentials. They gave no path that was over 0.02 eV (1%) lower. The guest may push out a host atom that stays near, but the crystal has no other defect. In a real film, grain boundaries are often much faster than the lattice.", "definitions": "A migration barrier is the highest saddle of the lowest path found on which the guest can travel without end in those directions, over its lowest form. Directions are on the conventional cell's three axes. The diffusivity is a lone interstitial's, from harmonic transition-state theory for each hop found, summed over the crystal's network of them. It counts only the guest's own vibrations, and leaves out the host's, tunnelling, recrossing, expansion, melting and changes of phase. The theory fails where a barrier is under a few kT, and an error of 0.1 eV is 0.75 decades at 400 °C. The activation energy and D₀ are those of the tangent to ln D against 1/kT. The permeability is the interstitials' steady flux times a film's thickness, with 1 bar of each named gas on one side and no guest on the other. It assumes a dilute solution, surfaces in equilibrium with the gases, and that no compound of the guest forms, so under a reactive gas it's only a coefficient, to be scaled down to the guest's real activity. A relaxation volume is the defect's swelling of the crystal at a fixed shape: the rise in the cell's pressure times its volume, over the bulk modulus for an even scaling of the perfect crystal. A free crystal's can differ much where the crystal is anisotropic or its atoms shift under pressure, and a small one even in sign. The strain energy is roughly what the even swelling would release, and hasn't been taken off.", "known_errors": "We found no sound measurement for this sort of guest and host, so these values are unchecked. In tests, a still finer mesh moved barriers by up to 0.04 eV (3%) in eight cases, harder datasets at 600 eV by up to 0.01 eV (1%) in six, and a self-consistent density by as much in five. The fine mesh's own correction can be 0.2 eV (about 10%), so the path that the coarse one chose may not be quite the lowest. The cell's size wasn't tested. Relaxation volumes come from the coarse mesh, and were up to 12% off for five interstitials, and probably about 20% for copper's vacancy, though one doubtful test gave 50%. A hop that seemed to lie well under the highest had only one single point, which can miss its top.", "host": {"name": "fcc Co", "structure": "face-centred cubic", "space_group": "Fm-3m (225)", "RPBE lattice constants, Å": [3.554, 3.554, 3.554], "RPBE bulk modulus, under a uniform stretch with no relaxation, GPa": 189, "supercell": "108 sites, about 10 Å or more from their images", "moment, μB per atom": {"RPBE": 1.71, "r²SCAN": 1.88, "PBEsol": 1.6}}, "traps": "In RPBE, a vacancy binds this guest by 2.30 eV. With vacancies in equilibrium, RPBE has only about 10^-6 of the guests as interstitials at 400 °C. So a measured diffusivity would be that much lower, unless the guest moves faster with vacancies, which wasn't calculated. Such traps lower the effective diffusivity, but not the steady permeation by interstitials.", "values": {"migration barrier in all three dimensions, eV": {"static": {"RPBE": 0.54, "r²SCAN": 0.88, "PBEsol": 0.64}, "with zero-point energies": {"RPBE": 0.51, "r²SCAN": 0.87, "PBEsol": 0.61}}, "agreement": "RPBE, r²SCAN and PBEsol put the lowest static barrier from 0.54 to 0.88 eV, a spread of 63% of RPBE's value. Only RPBE is at its own minimum and saddle, which may explain part of that.", "diffusivity": {"log₁₀ D, with D in m²/s": {"100 °C": {"RPBE": -13.7, "r²SCAN": -18.3, "PBEsol": -14.9}, "400 °C": {"RPBE": -10.6, "r²SCAN": -13.0, "PBEsol": -11.2}, "800 °C": {"RPBE": -9.1, "r²SCAN": -10.6, "PBEsol": -9.5}}, "activation energy at 400 °C, eV": {"RPBE": 0.52, "r²SCAN": 0.88, "PBEsol": 0.61}, "log₁₀ D₀ at 400 °C, with D₀ in m²/s": {"RPBE": -6.7, "r²SCAN": -6.4, "PBEsol": -6.6}}, "log₁₀ of the permeability, in atoms m⁻¹ s⁻¹": {"under F₂": {"100 °C": {"RPBE": -8.1, "r²SCAN": -5.1, "PBEsol": -10.9}, "400 °C": {"RPBE": 3.6, "r²SCAN": 5.3, "PBEsol": 2.1}, "800 °C": {"RPBE": 9.1, "r²SCAN": 10.2, "PBEsol": 8.2}}, "under HF and H₂": {"100 °C": {"RPBE": -43.9, "r²SCAN": -42.5, "PBEsol": -48.0}, "400 °C": {"RPBE": -16.3, "r²SCAN": -15.6, "PBEsol": -18.6}, "800 °C": {"RPBE": -3.5, "r²SCAN": -3.0, "PBEsol": -4.9}}}}, "the lowest form, in RPBE": {"form": "The guest lies 1.54 Å from the nearest site, which is one of Co.", "guest's nearest atoms' distances, Å": {"Co": [1.92, 1.92, 1.92, 1.92]}, "guest's Bader charge, e": -0.72, "guest's Bader volume, Å³": 7.7, "guest's moment, μB": 0.08, "change in the cell's moment, μB": -0.1, "quanta of the guest's vibrations, meV": [53, 53, 53], "relaxation volume, Å³": 14.6, "strain energy of the fixed cell, eV": 0.1, "atoms around the guest (x y z from it, Å)": "Co 1.11 1.11 1.11; Co -1.11 -1.11 1.11; Co 1.11 -1.11 -1.11; Co -1.11 1.11 -1.11; Co 0.90 0.90 -2.69; Co -0.90 -0.90 -2.69; Co 0.90 -0.90 2.69; Co -0.90 0.90 2.69; Co -2.69 0.90 0.90; Co 2.69 -0.90 0.90; Co 0.90 -2.69 0.90; Co -0.90 2.69 0.90; Co -2.69 -0.90 -0.90; Co 2.69 0.90 -0.90; Co 0.90 2.69 -0.90; Co -0.90 -2.69 -0.90"}, "the highest saddle for travel in all three dimensions, in RPBE": {"on a hop in which": "the guest moves 1.54 Å", "form": "The guest lies 1.47 Å from the nearest site, which is one of Co.", "guest's nearest atoms' distances, Å": {"Co": [1.92, 1.92, 1.92, 2.39, 2.42, 2.42, 2.42]}, "guest's Bader charge, e": -0.74, "guest's Bader volume, Å³": 8.0, "guest's moment, μB": 0.12, "change in the cell's moment, μB": 0.1, "quanta of the guest's vibrations across the path, meV": [52, 52], "relaxation volume, Å³": 15.4, "strain energy of the fixed cell, eV": 0.11, "atoms around the guest (x y z from it, Å)": "Co 0.59 1.73 0.59; Co -1.73 -0.59 0.59; Co 0.59 -0.59 -1.73; Co -1.38 1.38 -1.38; Co 0.47 -0.47 2.33; Co 2.33 -0.47 0.47; Co 0.47 -2.33 0.47; Co -1.35 1.35 2.27; Co 2.27 1.35 -1.35; Co -1.35 -2.27 -1.35; Co 0.47 1.36 -3.12; Co -1.36 -0.47 -3.12; Co -3.12 1.36 0.47; Co -1.36 3.12 0.47; Co -3.12 -0.47 -1.36; Co 0.47 3.12 -1.36; Co 2.27 1.33 2.27; Co -1.33 -2.27 2.27; Co 2.27 -2.27 -1.33"}, "path": {"about": "These hops can be repeated without end, with any steps between forms that differ by under 0.35 Å, which are taken to have no barrier and aren't listed. Energies here are RPBE's with the quicker settings, which can be 0.1 eV or more off, over form A, which is the lowest. A form with no energy wasn't fully relaxed in DFT, and its shape may be a learned potential's.", "forms": {"A": {"energy, eV": 0.0, "form": "The guest lies 1.54 Å from the nearest site, which is one of Co.", "guest's nearest atoms' distances, Å": {"Co": [1.92, 1.92, 1.92, 1.92]}}, "B": {"energy, eV": 0.06, "form": "The guest lies 1.78 Å from the nearest site, which is one of Co.", "guest's nearest atoms' distances, Å": {"Co": [2.05, 2.05, 2.05, 2.05, 2.05, 2.05]}}}, "hops": [{"from": "A", "to": "B", "in which": "the guest moves 1.54 Å", "top, eV": 0.54}, {"from": "B", "to": "A", "in which": "the guest moves 1.54 Å", "top, eV": 0.54}]}, "run_times": ["a perfect crystal, relaxed in r²SCAN in VASP, 2 runs (1 to 2 atoms): 142 to 189 s each on 32 vCPUs (AMD EPYC, Intel Xeon).", "a perfect crystal, relaxed in PBEsol in VASP, 2 runs (1 to 2 atoms): 55 to 140 s each on 32 vCPUs (AMD EPYC).", "a perfect crystal, relaxed in RPBE in VASP, 3 runs (1 to 2 atoms): 42 to 172 s each on 32 vCPUs (AMD EPYC).", "a reference gas, relaxed in r²SCAN in VASP, with its vibrations, 3 runs (2 atoms): 197 to 355 s each on 16 vCPUs (AMD EPYC, Intel Xeon).", "a reference gas, relaxed in PBEsol in VASP, with its vibrations, 3 runs (2 atoms): 142 to 195 s each on 16 vCPUs (AMD EPYC, Intel Xeon).", "a reference gas, relaxed in RPBE in VASP, with its vibrations, 3 runs (2 atoms): 90 to 153 s each on 16 vCPUs (AMD EPYC).", "single points in RPBE in VASP, with Bader charges by critic2, and RPBE's levels on the fine mesh, 4 runs (108 to 109 atoms): 2,041 to 4,190 s each on 32 vCPUs (AMD EPYC, Intel Xeon).", "a r²SCAN single point in VASP, on the coarse mesh, 4 runs (108 to 109 atoms): 3,872 to 7,341 s each on 16 vCPUs (AMD EPYC, Intel Xeon).", "a PBEsol single point in VASP, on the coarse mesh, 4 runs (108 to 109 atoms): 1,952 to 2,491 s each on 16 vCPUs (AMD EPYC).", "a search for forms and paths with the learned potential PET-MAD-S 1.6, which only proposes structures (109 atoms): 1,260 s on 8 vCPUs (AMD EPYC).", "a search for forms and paths with the learned potential PET-OMAD-S 1.0, which only proposes structures (109 atoms): 386 s on 8 vCPUs (AMD EPYC).", "the choice of the next runs, with any further paths from the learned potential PET-MAD-S 1.6, 5 runs: 2 to 4 s each on 4 vCPUs (AMD EPYC, Intel Xeon).", "a RPBE single point in VASP, to screen a proposed structure, 6 runs (109 atoms): 817 to 3,366 s each on 16 vCPUs (AMD EPYC, Intel Xeon).", "a RPBE relaxation in VASP, with the guest's force constants, 2 runs (109 atoms): 3,316 to 5,228 s each on 32 vCPUs (AMD EPYC).", "a RPBE search for a saddle in VASP, with the guest's force constants and a descent to its ends, 2 runs (109 atoms): 2,134 to 4,226 s each on 32 vCPUs (AMD EPYC).", "a RPBE search for a saddle in VASP, from an elastic band, with the guest's force constants and a descent to its ends (109 atoms): 15,024 s on 32 vCPUs (AMD EPYC)."]}